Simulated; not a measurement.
{"property": "local vibrational modes of a defect", "host": "monoclinic HfO₂", "formula": "HfO2", "defect": "an interstitial N paired with an interstitial N", "symbol": "N_i–N_i", "charge": "-2", "space_group_of_the_host": "P2_1/c", "series": ["Local modes of an interstitial N paired with another defect, in monoclinic HfO₂", "Local modes of N_i–N_i in monoclinic HfO₂, by charge", "Local modes of N_i–N_i(-2) across hosts"], "method": "Every value is calculated by DFT, and not measured, in the plane-wave PAW program VASP 6.6.1, and is in the meta-GGA r²SCAN unless it's under another method's name. The cell has 96 sites, on the lattice of r²SCAN in our DFT code, with one mean-value k-point, a cutoff of 500 eV and the PAW files Hf_sv_GW, N_GW_new and O_GW_new. Its charge has a uniform background, and its forces no correction for that. Each run began with a rough one in PBEsol, from neutral atoms, whose mismatch in charge can set off a BRMIX warning there. The form and spin that it starts from were the lowest at this charge in HSE06, in a search of many sites, shapes and spins in our DFT code, on an earlier build, in which this charge is stable for some Fermi levels. That leaves out states whose carrier spreads into the host's bands. Such a search misses a lower form in about 4% of cases. r²SCAN relaxed that start, and moved each light atom (N#2 and N#1) by ±0.02 Å along three axes. The other force constants began as the perfect supercell's in r²SCAN, with guessed springs for new bonds. Those that a local mode needs were then calculated, by further moves along it, until at least 95% of it lay along calculated moves. That analysis is by our own code. To compare methods, the screened hybrid HSE06 and the GGAs PBEsol and RPBE were each set to relax the defect in that cell, and to move it there along the highest of those modes, up to three (only the highest of a degenerate set), allowing for a small change in their shape. All keep that one lattice. Each method's own would change its values. There is no dispersion term, spin–orbit coupling, temperature or zero-point expansion of the lattice.", "lab_check": "For modes of heavier atoms, r²SCAN passed a check against 45 measured lines in semiconductors, with none in an oxide. It found no mode for one. Its harmonic values of the rest were 2.0% off on average and 9% at worst, and its changes between defects in one host were 8% off, with the right sign in 269 of the 270 that were over 3%. HSE06 was about 2% off, and PBEsol and RPBE 3 to 4% too low. Over both H and heavier atoms, 45 isotope shifts were 4.6% off. Most of the measured lines were read in abstracts, reviews and tables, and no mode in a gap of the host's bands was among them.", "known_error": "In 95 defects in oxides, nitrides and other crystals with wide gaps, a cell of about twice this size changed local modes by 0.5% on average and 2.6% at most, but for one that relaxed otherwise. A 2×2×2 k-mesh changed those of about 120 defects by 0.2% on average and 3% at most. Harder PAW files at 950 eV changed 115 defects' modes by 0.5% on average and 7% at most. Moving every atom changed three defects' by at most 0.2%. A mode near a band's edge can count as local in one cell and not in another, and one can be missed if it's weakly localised, above all in a gap, or if it lies mostly on a displaced neighbour. Under 1,000 cm⁻¹ HSE06's values, which come from its forces, are now and then rough. ", "definitions": "A local mode here lies outside the perfect crystal's phonon bands (over 1% above their top, or in a gap and 2.5% clear of them), and has at least 30% of its kinetic energy on the light atoms and their neighbours. The defect's other atoms may have modes of their own, which are given apart, and only where they were calculated and lie over 2% above the bands. The point group is that of the atoms within about 3 Å of the defect, to 0.05 Å. Modes that it makes degenerate are given as one, at their mean, since the cell's shape and its k-points can split them, and can lower the point group too. Wavenumbers are harmonic unless they're called anharmonic, and are for each element's commonest isotope. Whether a mode shows in infrared absorption or Raman scattering isn't calculated. A light atom's force constants and own wavenumbers are with every other atom held, along its three principal axes, and aren't lines of a spectrum. Its quartiles are those of the wavenumbers among which its kinetic energy along that axis is shared once all atoms move. Inside the host's bands these are rough, since they rest mostly on the perfect crystal's force constants, and are no sharp lines. A small v is a vacancy.", "notes": ["RPBE has no values, as by our test it relaxed to another structure, or put the unpaired electrons elsewhere."], "structure_in_r²SCAN": {"shape": "One N lies between the sites, with 1 N at 1.23 Å, 3 Hf at 2.18 to 2.59 Å and 6 O at 2.28 to 2.76 Å. One O lies between the sites, with 4 Hf at 2.10 to 2.56 Å, 2 N at 2.32 to 2.62 Å and 3 O at 2.40 to 2.56 Å. One N lies between the sites, with 1 N at 1.23 Å, 6 O at 2.20 to 2.64 Å and 4 Hf at 2.28 to 2.48 Å. A 3-fold site of O is empty, 1.64 Å from the N, 1.08 Å from the O and 1.28 Å from the N.", "point_group": "C1", "atoms_Å": {"N#1": "0.000 0.000 0.000", "N#2": "0.644 0.039 1.052", "Hf#3": "-1.832 0.201 1.172", "Hf#4": "1.244 -0.109 -1.828", "Hf#5": "0.440 -0.184 3.313", "Hf#6": "2.994 0.313 1.163", "Hf#7": "0.809 -2.342 0.740", "O#8": "-0.739 -1.597 1.941"}, "largest_force_left_eV/Å": 0.008}, "electrons_in_r²SCAN": {"net_spin_μB": 0, "least_gap_within_one_spin_at_the_k_point_eV": 1.9, "energies_of_other_net_spins_above_it_unrelaxed_eV": {"2 μB": 1.27}}, "top_of_the_host's_phonon_bands_in_r²SCAN": "820 cm⁻¹, from the force constants of a perfect cell of 144 sites. Those lack the long-range field of the longest longitudinal optical waves, which may lie higher, or in a gap. Without that field a gap among the optical bands can also close, and a mode in it then isn't listed.", "local_modes": [{"r²SCAN_wavenumber_cm⁻¹": 1585, "degeneracy": 1, "lies": "93% above the host's phonon bands", "motion": "It mainly stretches N#1–N#2.", "shares_of_its_kinetic_energy": {"N#2": 0.51, "N#1": 0.49}, "moves_for_a_longest_of_1": {"N#1": "-0.46 -0.02 -0.87", "N#2": "0.50 0.04 0.86"}, "changes_of_bonds_with_those_moves": {"N#1–N#2": 1.98, "N#2–Hf#5": -0.81, "N#2–Hf#6": -0.54, "N#2–Hf#7": 0.13, "N#2–Hf#3": 0.46, "N#1–Hf#4": -0.47, "N#1–Hf#7": 0.38}, "isotopes_in_r²SCAN": [{"change": "¹⁵N in place of ¹⁴N at N#2 and N#1", "wavenumber_cm⁻¹": 1531, "shift_cm⁻¹": -53.4}], "by_method_cm⁻¹": {"r²SCAN": 1585, "HSE06": 1667, "PBEsol": 1549}, "methods'_range_as_%_of_their_mean": 7.4}], "light_atoms_in_r²SCAN": [{"atom": "N#2", "neighbours_Å": {"N#1": 1.234, "Hf#5": 2.281, "Hf#6": 2.368, "Hf#7": 2.407, "Hf#3": 2.484}, "principal_axes": [{"axis": "-0.46 -0.05 -0.89", "force_constant_eV/Å²": 68.6, "own_wavenumber_cm⁻¹": 1155, "quartiles_cm⁻¹": [330, 1580, 1580]}, {"axis": "-0.20 -0.97 0.16", "force_constant_eV/Å²": 18.3, "own_wavenumber_cm⁻¹": 597, "quartiles_cm⁻¹": [430, 660, 710]}, {"axis": "-0.87 0.25 0.43", "force_constant_eV/Å²": 11.3, "own_wavenumber_cm⁻¹": 468, "quartiles_cm⁻¹": [250, 450, 600]}]}, {"atom": "N#1", "neighbours_Å": {"N#2": 1.234, "Hf#3": 2.184, "Hf#4": 2.214, "Hf#7": 2.586}, "principal_axes": [{"axis": "-0.45 -0.02 -0.89", "force_constant_eV/Å²": 67.2, "own_wavenumber_cm⁻¹": 1142, "quartiles_cm⁻¹": [280, 680, 1580]}, {"axis": "-0.89 -0.03 0.45", "force_constant_eV/Å²": 23.6, "own_wavenumber_cm⁻¹": 678, "quartiles_cm⁻¹": [670, 700, 710]}, {"axis": "0.03 -1.00 0.00", "force_constant_eV/Å²": 12.6, "own_wavenumber_cm⁻¹": 494, "quartiles_cm⁻¹": [410, 510, 570]}]}], "bonds_by_method_Å": {"N#1–N#2": {"r²SCAN": 1.234, "HSE06": 1.228, "PBEsol": 1.243}}, "host_crystal": {"primitive_cell_Å": ["5.1136 0.0000 -0.0068", "0.0000 5.1816 0.0000", "-0.8647 0.0000 5.2237"], "supercell_matrices": {"96 sites": [[0, 0, -2], [2, 0, 1], [-1, -2, 0]]}}, "run_times": ["r²SCAN relaxation, force constants and local modes, in VASP, in the small cell (98 atoms): 3,123 s on 32 vCPUs (AMD EPYC).", "HSE06 relaxation and displacements, in VASP, in the small cell (98 atoms): 6,258 s on 32 vCPUs (AMD EPYC).", "PBEsol relaxation and displacements, in VASP, in the small cell (98 atoms): 1,058 s on 16 vCPUs (Intel Xeon).", "RPBE relaxation and displacements, in VASP, in the small cell (98 atoms): 1,359 s on 16 vCPUs (Intel Xeon).", "r²SCAN single point at another spin, in VASP, in the small cell (98 atoms): 225 s on 32 vCPUs (AMD EPYC)."]}